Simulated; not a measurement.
{"material": "amorphous Mg₃₈Si₃₅Sc₂₇ oxide", "family": "silicate, aluminate and oxynitride glasses", "design": {"Al": 0, "Mg": 38, "Sr": 0, "La": 0, "Y": 0, "Sc": 27, "Ta": 0, "Ti": 0, "nitrogen": 0}, "nominal_atomic_percent": {"Mg": 15.29, "Si": 14.09, "Sc": 10.87, "O": 59.76}, "method": "One small cell of this glass, which a learned potential quenched from the melt. r²SCAN in the DFT code relaxed the atoms without spin, in a cell whose volume the potential had set, and HSE06 was run on the result. A gap lies between a cell's highest filled and lowest empty levels at Γ, so tail and defect states count. The formation energy is from the elements' crystals and O₂ and N₂ molecules, with no correction. The quench is many orders of magnitude faster than any real melt's, and the glass has no hydrogen or pores, so a deposited film may be denser or lighter. This composition may crystallise or unmix when it is really melted.", "check_against_measurements": "None of these values has been checked against measurements.", "atoms_in_the_cell": {"Mg": 12, "O": 46, "Sc": 8, "Si": 11}, "shows_crystalline_order": false, "formation_energy_ev_per_atom": -3.128, "r2scan_gap_ev": 4.57, "hse06_gap_ev": 5.64, "relaxation": {"converged": true, "steps": 7, "energy_change_ev": -0.095, "largest_force_left_ev_per_angstrom": 0.014}, "structure_from_the_learned_potential": {"cubic_cell_side_angstrom": 9.81, "positions_angstrom": {"Mg": [[8.929, 4.838, 4.682], [8.074, 3.336, 1.791], [3.35, 5.072, 3.963], [9.217, 7.59, 1.023], [4.109, 4.932, 7.972], [2.006, 3.599, 6.544], [4.873, 0.775, 5.471], [3.112, 7.136, 0.511], [1.629, 8.212, 2.933], [2.974, 3.419, 0.79], [6.372, 3.596, 5.903], [4.291, 0.394, 1.68]], "O": [[4.041, 2.284, 2.179], [5.859, 3.9, 7.854], [2.523, 9.028, 1.115], [8.004, 0.344, 4.586], [3.033, 7.226, 4.279], [0.951, 5.122, 7.393], [4.393, 9.535, 3.732], [6.857, 4.356, 0.587], [7.45, 2.186, 9.205], [5.737, 7.455, 4.636], [9.229, 1.856, 2.376], [8.412, 4.493, 8.288], [7.308, 8.964, 8.852], [1.227, 9.791, 4.1], [0.575, 4.622, 0.263], [2.882, 3.186, 8.42], [1.272, 2.509, 5.094], [6.233, 9.622, 1.319], [5.052, 4.558, 2.965], [9.236, 0.814, 6.8], [1.996, 4.224, 2.516], [4.503, 7.314, 2.214], [4.966, 9.237, 7.088], [7.165, 7.1, 0.982], [4.435, 1.194, 9.233], [3.205, 5.005, 5.946], [5.011, 7.929, 9.439], [1.969, 0.597, 8.563], [5.633, 6.676, 7.177], [0.853, 8.464, 6.498], [5.033, 2.65, 4.707], [9.056, 8.51, 2.754], [0.341, 6.457, 4.8], [3.286, 1.392, 6.607], [9.494, 6.861, 8.929], [7.889, 7.807, 6.236], [1.226, 6.67, 1.684], [3.179, 7.173, 7.888], [1.747, 1.656, 1.089], [0.069, 9.336, 0.062], [3.93, 5.274, 0.229], [8.269, 2.997, 5.336], [9.19, 4.776, 2.638], [6.652, 2.298, 2.663], [7.142, 5.388, 5.39], [6.612, 1.441, 6.482]], "Sc": [[6.244, 0.851, 8.374], [9.172, 8.673, 7.942], [1.396, 0.628, 6.009], [1.867, 6.634, 6.187], [9.287, 8.314, 4.763], [7.861, 0.477, 2.59], [1.189, 1.922, 3.151], [5.543, 5.691, 1.351]], "Si": [[6.636, 6.83, 5.858], [1.496, 0.256, 0.308], [7.097, 3.743, 8.904], [9.773, 5.284, 8.661], [4.452, 7.91, 3.744], [0.77, 5.098, 1.86], [4.651, 7.848, 7.795], [8.113, 1.457, 5.78], [5.22, 2.906, 3.117], [6.468, 8.371, 0.317], [3.235, 1.6, 8.229]]}}, "structure_relaxed_by_dft": {"cubic_cell_side_angstrom": 9.81, "positions_angstrom": {"Mg": [[8.908, 4.8, 4.668], [8.102, 3.3, 1.709], [3.344, 5.095, 3.949], [9.213, 7.589, 1.022], [4.104, 4.953, 7.993], [2.03, 3.571, 6.551], [4.868, 0.775, 5.498], [3.13, 7.137, 0.477], [1.618, 8.211, 2.915], [2.996, 3.398, 0.807], [6.383, 3.585, 5.917], [4.304, 0.38, 1.705]], "O": [[4.043, 2.27, 2.214], [5.84, 3.884, 7.857], [2.552, 9.029, 1.106], [7.986, 0.336, 4.591], [3.019, 7.233, 4.273], [0.957, 5.1, 7.396], [4.404, 9.53, 3.742], [6.871, 4.424, 0.566], [7.462, 2.244, 9.26], [5.722, 7.442, 4.648], [9.246, 1.83, 2.373], [8.381, 4.51, 8.228], [7.312, 8.99, 8.847], [1.264, 0.002, 4.092], [0.513, 4.607, 0.252], [2.876, 3.202, 8.459], [1.259, 2.491, 5.096], [6.228, 9.647, 1.296], [5.047, 4.553, 2.98], [9.235, 0.8, 6.795], [1.99, 4.223, 2.488], [4.501, 7.305, 2.228], [4.889, 9.225, 7.077], [7.18, 7.135, 0.986], [4.458, 1.244, 9.222], [3.18, 5.001, 5.928], [5.017, 7.937, 9.442], [1.998, 0.592, 8.541], [5.61, 6.663, 7.178], [0.831, 8.452, 6.484], [5.073, 2.632, 4.71], [9.101, 8.527, 2.762], [0.329, 6.438, 4.794], [3.274, 1.487, 6.601], [9.472, 6.856, 8.914], [7.88, 7.797, 6.238], [1.201, 6.661, 1.671], [3.183, 7.115, 7.936], [1.753, 1.649, 1.082], [0.111, 9.306, 0.047], [3.959, 5.271, 0.254], [8.249, 2.98, 5.351], [9.183, 4.758, 2.626], [6.668, 2.328, 2.631], [7.127, 5.377, 5.394], [6.617, 1.418, 6.528]], "Sc": [[6.282, 0.906, 8.432], [9.179, 8.66, 7.924], [1.399, 0.649, 5.992], [1.833, 6.605, 6.175], [9.268, 8.302, 4.773], [7.881, 0.477, 2.617], [1.211, 1.918, 3.151], [5.56, 5.702, 1.384]], "Si": [[6.624, 6.82, 5.872], [1.522, 0.259, 0.289], [7.085, 3.782, 8.898], [9.746, 5.278, 8.639], [4.445, 7.909, 3.752], [0.755, 5.088, 1.841], [4.632, 7.841, 7.803], [8.101, 1.441, 5.793], [5.24, 2.904, 3.125], [6.472, 8.389, 0.31], [3.247, 1.627, 8.226]]}}, "run_times": ["a learned potential's quench at 7 K/ps in LAMMPS, 4 melts to a run, 4 runs (398 to 400 atoms): 3,752 to 4,596 s each on 4 vCPUs (AMD EPYC).", "a learned potential's quench of 6 small cells in LAMMPS (77 atoms): 221 s on 4 vCPUs (AMD EPYC).", "r²SCAN relaxation, 6 runs (77 to 82 atoms): 38 to 66 s each on 16 vCPUs (Intel Xeon).", "r²SCAN single point, 6 runs (77 to 82 atoms): 7 to 13 s each on 16 vCPUs (Intel Xeon).", "HSE06 single point, 6 runs (77 to 82 atoms): 18 to 30 s each on 16 vCPUs (Intel Xeon)."]}